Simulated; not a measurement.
{"material": "C2/m Al₂O₃(100) on Pnma PrScO₃(101)", "family": "junctions of semiconductors and insulators", "design": {"substrate": "PrScO3", "film": "Al2O3 C2/m", "fit": 1}, "method": "One abrupt interface between two stoichiometric slabs in vacuum, at 0 K, with the film strained to the substrate. Indices are on the axes of each space group's standard setting. Each crystal was relaxed beforehand in r²SCAN+rVV10 in VASP. The learned potential PET-MAD ranked its faces and endings, and with D3 chose the arrangement, and but for magnetic metals and some other magnets set the film's thinning and inner displacements and each slab's far face, which DFT holds as they are. r²SCAN+rVV10 in our DFT code (PAW, 480 eV, dipole correction) relaxed up to 6 Å on each side of the interface, and the same atoms of each slab alone, for up to three pairs of endings. The values are those of the pair with the highest work of separation less the cost of its two cuts, which is the potential's less what the bare slabs gain in DFT. Band edges are those of the unstrained bulk crystals in HSE06, plus any spin–orbit shift from r²SCAN in VASP, lined up by the atoms' potentials in each slab's middle, and followed to the interface along any field there.", "check_against_measurements": {"summary": "The valence offsets were compared with published measurements on 103 pairs, whatever face was measured, and the conduction offsets on 40, many of them derived from measured gaps. They were 0.91 and 0.93 eV off (root mean square). Half of the valence offsets were within 0.38 eV, but 19 missed by over 1 eV, and the worst by 3.9 eV. Sorted afterwards, those with a face that is said to be made neutral by a partly filled plane, or with a warning of a field, did no better than predicting no change, and those with a gap of over 6 eV were about 1.2 eV off. The work and the dipole are unchecked. About a fifth of the library was added after this comparison: most of its magnets, ordered alloys and semimetals, every crystal of over 24 atoms, and those with Pr, Nd or a noble gas.", "properties": {"valence offset": {"bar": "missed, with a mean error in a change of 0.92 eV, against a bar of 0.35 and 1.76 for predicting no change", "least_change_taken_as_resolved": "0.95 eV"}, "conduction offset": {"bar": "missed, with a mean error in a change of 0.70 eV, against a bar of 0.35 and 1.42 for predicting no change", "least_change_taken_as_resolved": "0.95 eV"}}}, "known_limit": "Our DFT code often warns that a k-mesh, which is shifted off Γ, lacks the crystal's symmetry. For 107 bulk crystals with that warning, the HSE06 gaps were within 0.1 eV of VASP's. Its effect on the slabs is untested.", "warnings": ["The 4f electrons of Pr are held in the core, as for a trivalent atom, by pslibrary's PAW files with an added f projector that was set by agreement with VASP.", "In real PrScO₃, 4f levels can lie inside this gap, which may then be narrower by over 1 eV, with a higher valence edge, and neither code has them.", "Nothing tests how far the two crystals would react in time, or whether this interface could be grown. Other faces, endings or oxygen contents can give very different values."], "caution": "Some of these results are doubtful; see the notes after them.", "substrate": {"formula": "PrScO3", "space_group": "Pnma", "lattice_lengths_A": [5.805, 8.038, 5.608], "face": "(101)", "cells_in_the_ending": 1, "outer_planes_before_relaxing": "O₃, Sc₄O at 0.5 Å, O₃ at 0.9 Å, Pr₂O₄ at 2.3 Å (the cut goes through a plane of O₄, and leaves it partly filled, with O₃)", "on_the_relaxed_bare_face": "each element's outermost atom lies at a depth of 0.0 Å for O, 0.2 Å for Sc and 1.9 Å for Pr", "hse06_gap_eV": 6.07, "r2scan_rvv10_gap_without_spin_orbit_coupling_eV": 4.87, "spin_orbit_coupling_included": true, "bare_ionisation_energy_eV": 5.91, "bare_electron_affinity_eV": -0.16}, "film": {"formula": "Al2O3", "space_group": "C2/m", "lattice_lengths_A": [11.754, 2.903, 5.61], "face": "(100)", "cells_in_the_ending": 1, "outer_planes_before_relaxing": "AlO₂, Al at 0.9 Å, O₂ at 2.0 Å", "on_the_relaxed_bare_face": "each element's outermost atom lies at a depth of 0.0 Å for O and 0.3 Å for Al", "note": "The lattice lengths are the unstrained crystal's, and the bare levels the strained film's.", "hse06_gap_eV": 6.64, "r2scan_rvv10_gap_without_spin_orbit_coupling_eV": 5.57, "spin_orbit_coupling_included": false, "bare_ionisation_energy_eV": 7.97, "bare_electron_affinity_eV": 1.33}, "fit": "4 cells of Al₂O₃(100) on 1 of PrScO₃(101), with [02-1] along [010], in 64.9 Å² and 260 atoms; the film is strained by +1.5% and −1.9% in the plane and +0.2% along its normal", "values": {"valence_offset_eV": -0.55, "conduction_offset_eV": 0.02, "work_of_separation_J_per_m2": 1.71, "shortest_distance_across_A": 1.88, "interface_dipole_eV": 1.5, "alignment": "between types I and II, as the two conduction edges are nearly level"}, "standard_errors": {}, "definitions": {"valence_offset_eV": "The film's valence edge less the substrate's.", "conduction_offset_eV": "The film's conduction edge less the substrate's.", "work_of_separation_J_per_m2": "The energy to part the interface into two relaxed slabs, with the film still strained.", "shortest_distance_across_A": "The shortest distance between an atom of the substrate and one of the film.", "interface_dipole_eV": "How far joining raises the film's levels against the substrate's, from where a common vacuum level puts them."}, "search": ["the learned potential PET-MAD, with D3's dispersion, relaxed 48 placings of 3 pairs of endings, and has a work of separation of 1.81 J/m² for this one", "PrScO₃ ends, before relaxing and in one cell of its face, in O₃, Sc₄O at 0.5 Å, O₃ at 0.9 Å, Pr₂O₄ at 2.3 Å (the cut goes through a plane of O₄, and leaves it partly filled, with O₃)", "Al₂O₃ ends, before relaxing and in one cell of its face, in AlO₂, Al at 0.9 Å, O₂ at 2.0 Å", "the potential has no spin, and was given La in place of Pr"], "other_endings": ["in the same DFT with PrScO₃ ending in O, Pr₂O₄ at 1.4 Å, Pr₂ at 1.7 Å, O₄ at 3.1 Å (the cut goes through a plane of O₄, and leaves it partly filled, with O), which ranks 0.70 J/m² behind: valence offset −1.28 eV, conduction offset −0.70 eV, dipole +0.44 eV and work of separation 1.00 J/m², with a bare ionisation energy of 6.25 eV for PrScO₃ and Al–O nearest across (its joined cell's furthest atom, of O, moved 0.40 Å)", "in the same DFT with PrScO₃ ending in Pr₂O₂, O₄ at 1.6 Å, Sc₄O at 2.1 Å, O₃ at 2.5 Å (the cut goes through a plane of Pr₄O₄, and leaves it partly filled, with Pr₂O₂), which ranks 1.02 J/m² behind: valence offset −1.25 eV, conduction offset −0.68 eV, dipole +0.98 eV and work of separation 0.70 J/m², with a bare ionisation energy of 5.74 eV for PrScO₃ and Al–O nearest across (its joined cell's furthest atom, of O, moved 0.48 Å)"], "bonding": "shortest distance across 1.88 Å (Al–O, the film's atom first); contacts within 1.17 times their covalent radii and 0.7 Å of both atoms' shortest: Al–O 4.6 per nm² at 1.88–1.95 Å, O–Sc 6.2 per nm² at 2.14–2.20 Å", "structure": {"cell_A": [[8.038, 0.0, 0.0], [0.0, 8.071, 0.0], [0.0, 0.0, 56.0]], "symbols": "O Pr Pr O O O O Pr Pr O O O O Sc Sc Sc Sc O O O O Pr Pr O O O O Pr Pr O O O O Sc Sc Sc Sc O O O O Pr Pr O O O O Pr Pr O O O O Sc Sc Sc Sc O O O O Pr Pr O O O O Pr Pr O O O O Sc Sc Sc Sc O O O O Pr Pr O O O O Pr Pr O O O O Sc Sc Sc Sc O O O O O Al Al O O Al Al O O O O Al Al O O Al Al O O O O Al Al O O Al Al O O O O Al Al O O Al Al O O O O Al Al O O Al Al O O O O Al Al O O Al Al O O O O Al Al O O Al Al O O O O Al Al O O Al Al O O O O Al Al O O Al Al O O O O Al Al O O Al Al O O O O Al Al O O Al Al O O O O Al Al O O Al Al O O O O Al Al O O Al Al O O O O Al Al O O Al Al O O O O Al Al O O Al Al O O O O Al Al O O Al Al O O", "substrate_atoms": 100, "positions_from_the_learned_potential_A": [[2.01, 2.83, 6.74], [2.01, 4.88, 7.57], [2.01, 0.9, 7.76], [4.58, 3.85, 8.02], [7.47, 3.85, 8.02], [3.65, 6.98, 7.87], [0.37, 6.97, 7.87], [6.03, 1.95, 8.19], [6.03, 5.67, 8.18], [6.03, 7.88, 9.35], [3.65, 1.5, 9.46], [0.38, 1.5, 9.46], [2.01, 4.11, 9.72], [8.03, 7.53, 9.86], [0.01, 3.55, 9.99], [4.01, 3.55, 9.99], [4.03, 7.53, 9.86], [6.03, 2.92, 10.26], [4.5, 5.55, 10.35], [7.57, 5.55, 10.36], [2.01, 7.37, 10.45], [2.01, 1.38, 11.72], [2.01, 5.43, 11.83], [4.42, 7.98, 11.97], [7.64, 7.98, 11.97], [3.59, 3.18, 11.99], [0.43, 3.17, 11.99], [6.03, 5.84, 12.14], [6.03, 1.66, 12.24], [6.03, 3.87, 13.44], [3.58, 5.63, 13.61], [0.44, 5.63, 13.61], [2.01, 0.14, 13.73], [0.0, 3.62, 14.01], [0.0, 7.66, 14.01], [4.02, 7.66, 14.01], [4.02, 3.62, 14.01], [6.03, 7.1, 14.28], [4.46, 1.61, 14.41], [7.6, 1.61, 14.41], [2.01, 3.37, 14.57], [2.01, 5.54, 15.75], [2.01, 1.39, 15.86], [4.46, 4.09, 16.02], [7.6, 4.09, 16.02], [3.58, 7.32, 16.03], [0.44, 7.32, 16.03], [6.03, 1.95, 16.18], [6.03, 5.88, 16.3], [6.03, 8.05, 17.47], [3.58, 1.73, 17.64], [0.44, 1.73, 17.64], [2.01, 4.32, 17.77], [0.0, 7.79, 18.04], [0.0, 3.76, 18.04], [4.02, 3.76, 18.04], [4.02, 7.79, 18.04], [6.03, 3.2, 18.31], [4.46, 5.79, 18.44], [7.6, 5.79, 18.44], [2.01, 7.54, 18.61], [2.01, 1.64, 19.78], [2.01, 5.57, 19.9], [4.46, 0.19, 20.05], [7.6, 0.19, 20.05], [3.58, 3.43, 20.06], [0.44, 3.43, 20.06], [6.03, 6.12, 20.22], [6.03, 1.98, 20.33], [6.03, 4.2, 21.56], [3.58, 5.91, 21.84], [0.41, 5.91, 21.66], [1.99, 0.44, 21.78], [0.01, 3.89, 22.05], [0.02, 7.92, 22.09], [3.98, 7.97, 22.1], [4.0, 3.85, 22.06], [6.02, 7.38, 22.39], [4.55, 1.87, 22.31], [7.62, 1.87, 22.47], [2.01, 3.66, 22.54], [2.06, 5.79, 23.97], [1.91, 1.83, 24.03], [4.49, 3.96, 24.05], [7.62, 4.22, 24.06], [3.41, 8.0, 24.13], [0.51, 7.6, 24.13], [6.03, 2.1, 24.24], [5.99, 5.84, 24.25], [6.0, 7.99, 25.49], [3.86, 1.84, 26.29], [0.1, 1.84, 25.62], [1.99, 3.9, 25.44], [7.87, 7.95, 26.01], [0.07, 3.88, 26.06], [3.92, 3.96, 26.06], [4.13, 7.91, 26.03], [6.01, 3.85, 26.34], [3.89, 5.96, 25.74], [0.03, 5.95, 26.36], [5.78, 4.09, 49.26], [0.02, 1.8, 49.23], [1.9, 1.93, 48.99], [6.92, 2.95, 48.44], [7.91, 3.97, 47.4], [1.92, 1.92, 47.18], [0.89, 0.93, 46.18], [7.97, 3.9, 45.53], [7.81, 2.05, 45.42], [6.01, 3.86, 45.32], [7.86, 4.02, 43.57], [4.04, 3.82, 43.45], [5.89, 3.98, 43.4], [0.92, 2.92, 42.66], [7.92, 1.95, 41.65], [5.98, 3.89, 41.54], [6.94, 4.93, 40.53], [8.0, 1.86, 39.79], [1.82, 2.02, 39.74], [6.03, 1.82, 39.62], [7.88, 1.98, 37.86], [6.06, 3.8, 37.74], [7.92, 3.96, 37.69], [0.94, 0.89, 36.95], [1.9, 1.93, 35.94], [8.01, 3.87, 35.83], [6.96, 2.9, 34.82], [6.01, 5.88, 34.08], [5.85, 4.02, 34.03], [0.02, 1.81, 33.91], [1.87, 1.99, 32.16], [6.07, 1.77, 32.01], [7.92, 1.94, 31.99], [6.98, 4.9, 31.18], [5.96, 3.91, 30.15], [8.01, 1.84, 30.13], [6.94, 0.91, 29.13], [5.99, 3.88, 28.23], [5.83, 1.97, 28.28], [3.97, 3.84, 28.18], [3.77, 2.07, 49.26], [6.05, 7.86, 49.23], [7.93, 7.99, 48.99], [4.91, 0.93, 48.44], [5.9, 1.95, 47.4], [7.95, 7.97, 47.18], [6.92, 6.99, 46.18], [5.96, 1.89, 45.53], [5.8, 0.03, 45.42], [4.0, 1.84, 45.32], [5.85, 2.0, 43.57], [2.03, 1.8, 43.45], [3.88, 1.96, 43.4], [6.95, 0.9, 42.66], [5.91, 8.0, 41.65], [3.97, 1.87, 41.54], [4.94, 2.92, 40.53], [5.99, 7.91, 39.79], [7.85, 8.07, 39.74], [4.02, 7.88, 39.62], [5.87, 8.04, 37.86], [4.05, 1.78, 37.74], [5.91, 1.94, 37.69], [6.97, 6.94, 36.95], [7.93, 7.99, 35.94], [6.0, 1.85, 35.83], [4.95, 0.88, 34.82], [4.0, 3.86, 34.08], [3.84, 2.0, 34.03], [6.05, 7.86, 33.91], [7.88, 8.02, 32.16], [4.09, 7.82, 32.06], [5.93, 7.98, 31.99], [4.98, 2.88, 31.17], [3.93, 1.88, 30.2], [6.0, 7.9, 30.1], [5.02, 6.86, 29.12], [3.95, 1.87, 28.25], [3.86, 7.94, 28.18], [2.06, 1.67, 28.3], [1.77, 0.05, 49.26], [4.04, 5.84, 49.23], [5.92, 5.97, 48.99], [2.9, 6.99, 48.44], [3.89, 8.01, 47.4], [5.94, 5.95, 47.18], [4.91, 4.97, 46.18], [3.95, 7.94, 45.53], [3.79, 6.09, 45.42], [1.99, 7.89, 45.32], [3.84, 8.05, 43.57], [0.02, 7.85, 43.45], [1.87, 8.01, 43.4], [4.94, 6.96, 42.66], [3.9, 5.99, 41.65], [1.96, 7.92, 41.54], [2.93, 0.9, 40.53], [3.98, 5.9, 39.79], [5.84, 6.05, 39.74], [2.01, 5.86, 39.62], [3.86, 6.02, 37.86], [2.05, 7.84, 37.74], [3.9, 8.0, 37.69], [4.96, 4.92, 36.95], [5.92, 5.97, 35.94], [3.99, 7.91, 35.83], [2.94, 6.94, 34.82], [1.99, 1.84, 34.08], [1.83, 8.05, 34.03], [4.04, 5.84, 33.91], [5.9, 5.99, 32.13], [2.07, 5.79, 32.06], [3.93, 5.96, 31.99], [3.0, 0.89, 31.31], [1.94, 7.95, 30.37], [3.98, 5.9, 30.13], [2.92, 4.95, 29.13], [1.96, 7.93, 28.62], [1.85, 6.12, 28.33], [0.07, 7.93, 28.17], [7.79, 6.11, 49.26], [2.03, 3.82, 49.23], [3.91, 3.95, 48.99], [0.89, 4.97, 48.44], [1.88, 5.99, 47.4], [3.93, 3.93, 47.18], [2.9, 2.95, 46.18], [1.95, 5.92, 45.53], [1.78, 4.07, 45.42], [8.02, 5.87, 45.32], [1.84, 6.03, 43.57], [6.05, 5.84, 43.45], [7.9, 5.99, 43.4], [2.93, 4.94, 42.66], [1.89, 3.97, 41.65], [7.99, 5.9, 41.54], [0.92, 6.95, 40.53], [1.97, 3.88, 39.79], [3.83, 4.04, 39.74], [0.0, 3.84, 39.62], [1.85, 4.0, 37.86], [0.04, 5.82, 37.74], [1.89, 5.98, 37.69], [2.95, 2.91, 36.95], [3.91, 3.95, 35.94], [1.98, 5.89, 35.83], [0.93, 4.92, 34.82], [8.02, 7.9, 34.08], [7.86, 6.04, 34.03], [2.03, 3.83, 33.91], [3.89, 3.98, 32.13], [0.04, 3.8, 32.02], [1.91, 3.94, 31.99], [0.93, 6.88, 31.3], [7.98, 5.94, 30.2], [1.98, 3.87, 30.12], [1.01, 2.83, 29.14], [8.0, 5.92, 28.27], [8.0, 3.93, 28.2], [6.11, 5.8, 28.26]], "relaxed_positions_A": [[2.01, 2.83, 6.74], [2.01, 4.88, 7.57], [2.01, 0.9, 7.76], [4.58, 3.85, 8.02], [7.47, 3.85, 8.02], [3.65, 6.98, 7.87], [0.37, 6.97, 7.87], [6.03, 1.95, 8.19], [6.03, 5.67, 8.18], [6.03, 7.88, 9.35], [3.65, 1.5, 9.46], [0.38, 1.5, 9.46], [2.01, 4.11, 9.72], [8.03, 7.53, 9.86], [0.01, 3.55, 9.99], [4.01, 3.55, 9.99], [4.03, 7.53, 9.86], [6.03, 2.92, 10.26], [4.5, 5.55, 10.35], [7.57, 5.55, 10.36], [2.01, 7.37, 10.45], [2.01, 1.38, 11.72], [2.01, 5.43, 11.83], [4.42, 7.98, 11.97], [7.64, 7.98, 11.97], [3.59, 3.18, 11.99], [0.43, 3.17, 11.99], [6.03, 5.84, 12.14], [6.03, 1.66, 12.24], [6.03, 3.87, 13.44], [3.58, 5.63, 13.61], [0.44, 5.63, 13.61], [2.01, 0.14, 13.73], [0.0, 3.62, 14.01], [0.0, 7.66, 14.01], [4.02, 7.66, 14.01], [4.02, 3.62, 14.01], [6.03, 7.1, 14.28], [4.46, 1.61, 14.41], [7.6, 1.61, 14.41], [2.01, 3.37, 14.57], [2.01, 5.54, 15.75], [2.01, 1.39, 15.86], [4.46, 4.09, 16.02], [7.6, 4.09, 16.02], [3.58, 7.32, 16.03], [0.44, 7.32, 16.03], [6.03, 1.95, 16.18], [6.03, 5.88, 16.3], [6.03, 8.05, 17.47], [3.58, 1.73, 17.64], [0.44, 1.73, 17.64], [2.01, 4.32, 17.77], [0.0, 7.79, 18.04], [0.0, 3.76, 18.04], [4.02, 3.76, 18.04], [4.02, 7.79, 18.04], [6.03, 3.2, 18.31], [4.46, 5.79, 18.44], [7.6, 5.79, 18.44], [2.01, 7.54, 18.61], [2.01, 1.64, 19.78], [2.01, 5.57, 19.9], [4.46, 0.19, 20.05], [7.6, 0.19, 20.05], [3.58, 3.43, 20.06], [0.44, 3.43, 20.06], [6.03, 6.12, 20.22], [6.03, 1.98, 20.33], [6.03, 4.2, 21.54], [3.58, 5.91, 21.85], [0.42, 5.91, 21.66], [1.99, 0.46, 21.78], [0.01, 3.89, 22.04], [0.01, 7.91, 22.08], [3.98, 7.98, 22.09], [4.01, 3.84, 22.04], [6.02, 7.36, 22.38], [4.57, 1.87, 22.32], [7.62, 1.87, 22.49], [2.01, 3.66, 22.54], [2.06, 5.78, 23.93], [1.88, 1.81, 23.99], [4.5, 3.97, 24.04], [7.62, 4.24, 24.05], [3.38, 8.0, 24.11], [0.51, 7.58, 24.11], [6.03, 2.12, 24.25], [5.98, 5.85, 24.23], [5.99, 8.0, 25.44], [3.86, 1.84, 26.27], [0.1, 1.84, 25.6], [2.0, 3.89, 25.41], [7.86, 7.95, 25.98], [0.08, 3.89, 26.03], [3.91, 3.96, 26.03], [4.12, 7.91, 25.99], [6.01, 3.84, 26.32], [3.9, 5.96, 25.71], [0.02, 5.96, 26.35], [5.78, 4.09, 49.25], [0.02, 1.8, 49.23], [1.9, 1.93, 48.99], [6.91, 2.95, 48.43], [7.91, 3.97, 47.4], [1.92, 1.91, 47.17], [0.88, 0.93, 46.18], [7.97, 3.9, 45.52], [7.81, 2.05, 45.41], [6.01, 3.85, 45.31], [7.86, 4.01, 43.57], [4.04, 3.82, 43.44], [5.89, 3.97, 43.39], [0.92, 2.92, 42.65], [7.91, 1.95, 41.64], [5.98, 3.88, 41.53], [6.94, 4.93, 40.53], [8.0, 1.86, 39.79], [1.82, 2.02, 39.73], [6.03, 1.82, 39.61], [7.88, 1.98, 37.86], [6.06, 3.8, 37.73], [7.92, 3.96, 37.68], [0.93, 0.89, 36.94], [1.9, 1.93, 35.93], [8.0, 3.87, 35.82], [6.96, 2.9, 34.82], [6.0, 5.88, 34.07], [5.85, 4.02, 34.02], [0.02, 1.81, 33.9], [1.86, 1.98, 32.15], [6.07, 1.77, 32.0], [7.92, 1.94, 31.97], [6.97, 4.89, 31.16], [5.96, 3.91, 30.13], [8.01, 1.84, 30.12], [6.94, 0.91, 29.11], [5.99, 3.88, 28.2], [5.83, 1.97, 28.27], [3.98, 3.84, 28.17], [3.77, 2.07, 49.25], [6.04, 7.86, 49.23], [7.93, 7.99, 48.99], [4.9, 0.93, 48.43], [5.9, 1.95, 47.4], [7.95, 7.97, 47.17], [6.91, 6.99, 46.18], [5.96, 1.88, 45.52], [5.8, 0.03, 45.41], [4.0, 1.84, 45.31], [5.85, 2.0, 43.57], [2.03, 1.8, 43.44], [3.88, 1.96, 43.39], [6.95, 0.9, 42.65], [5.9, 8.0, 41.64], [3.97, 1.87, 41.53], [4.93, 2.91, 40.53], [5.99, 7.91, 39.79], [7.84, 8.07, 39.73], [4.02, 7.88, 39.61], [5.87, 8.03, 37.86], [4.05, 1.78, 37.73], [5.91, 1.94, 37.68], [6.96, 6.94, 36.94], [7.93, 7.99, 35.93], [5.99, 1.85, 35.82], [4.95, 0.88, 34.82], [4.0, 3.86, 34.07], [3.84, 2.0, 34.02], [6.05, 7.86, 33.9], [7.88, 8.02, 32.15], [4.09, 7.82, 32.05], [5.93, 7.98, 31.96], [4.97, 2.88, 31.15], [3.93, 1.87, 30.18], [5.99, 7.9, 30.1], [5.02, 6.86, 29.1], [3.95, 1.87, 28.22], [3.86, 7.94, 28.17], [2.06, 1.67, 28.27], [1.76, 0.05, 49.25], [4.03, 5.84, 49.23], [5.92, 5.97, 48.99], [2.89, 6.98, 48.43], [3.89, 8.0, 47.4], [5.94, 5.95, 47.17], [4.9, 4.97, 46.18], [3.95, 7.94, 45.52], [3.79, 6.09, 45.41], [1.99, 7.89, 45.31], [3.84, 8.05, 43.57], [0.02, 7.85, 43.44], [1.87, 8.01, 43.39], [4.94, 6.96, 42.65], [3.89, 5.98, 41.64], [1.96, 7.92, 41.53], [2.92, 0.9, 40.53], [3.98, 5.89, 39.79], [5.84, 6.05, 39.73], [2.01, 5.86, 39.61], [3.86, 6.01, 37.86], [2.04, 7.84, 37.73], [3.9, 7.99, 37.68], [4.95, 4.92, 36.94], [5.92, 5.97, 35.93], [3.98, 7.9, 35.82], [2.94, 6.93, 34.82], [1.99, 1.84, 34.07], [1.83, 8.05, 34.02], [4.04, 5.84, 33.9], [5.89, 5.99, 32.12], [2.07, 5.78, 32.05], [3.92, 5.95, 31.97], [3.0, 0.89, 31.29], [1.94, 7.95, 30.36], [3.98, 5.9, 30.11], [2.92, 4.95, 29.11], [1.96, 7.93, 28.6], [1.85, 6.12, 28.31], [0.06, 7.92, 28.16], [7.79, 6.1, 49.25], [2.02, 3.82, 49.23], [3.91, 3.95, 48.99], [0.88, 4.97, 48.43], [1.88, 5.99, 47.4], [3.93, 3.93, 47.17], [2.89, 2.95, 46.18], [1.94, 5.92, 45.52], [1.78, 4.07, 45.41], [8.02, 5.87, 45.31], [1.83, 6.03, 43.57], [6.05, 5.83, 43.44], [7.9, 5.99, 43.39], [2.93, 4.94, 42.65], [1.88, 3.97, 41.64], [7.99, 5.9, 41.53], [0.91, 6.95, 40.53], [1.97, 3.87, 39.79], [3.83, 4.03, 39.73], [0.0, 3.84, 39.61], [1.85, 4.0, 37.86], [0.03, 5.82, 37.73], [1.89, 5.98, 37.68], [2.94, 2.9, 36.94], [3.91, 3.95, 35.93], [1.98, 5.89, 35.82], [0.93, 4.92, 34.82], [8.01, 7.89, 34.07], [7.86, 6.03, 34.02], [2.03, 3.82, 33.9], [3.89, 3.97, 32.12], [0.04, 3.79, 32.0], [1.9, 3.94, 31.97], [0.93, 6.88, 31.29], [7.98, 5.94, 30.19], [1.98, 3.87, 30.11], [1.01, 2.82, 29.12], [7.99, 5.92, 28.24], [7.99, 3.94, 28.19], [6.11, 5.79, 28.25]], "largest_force_eV_per_A": 0.017}, "notes_on_the_results": {"warnings": ["PrScO₃'s bare levels, and so the dipole, are those of its partly filled plane, and may be far from a real surface's. So may the line-up, where the crystals hardly bond."]}, "run_times": ["structure search with the learned potential PET-MAD and D3 (260 atoms): 1,027 s on 16 vCPUs (AMD EPYC).", "r²SCAN+rVV10 potentials and edges of a bulk crystal in our DFT code, 2 runs (10 to 20 atoms): 5 to 6 s each on 16 vCPUs (AMD EPYC, Intel Xeon).", "HSE06 band edges of a bulk crystal in our DFT code (20 atoms): 122 s on 60 vCPUs (AMD EPYC).", "HSE06 band edges of a bulk crystal in our DFT code (10 atoms): 27 s on 16 vCPUs (Intel Xeon).", "r²SCAN+rVV10 relaxation of a slab in our DFT code, 7 runs (100 to 260 atoms): 55 to 672 s each on 16 vCPUs (AMD EPYC, Intel Xeon).", "r²SCAN+rVV10 single point of a slab in our DFT code, 3 runs (260 atoms): 338 to 459 s each on 60 vCPUs (AMD EPYC, Intel Xeon).", "r²SCAN+rVV10 single point of a slab in our DFT code, 4 runs (100 to 160 atoms): 89 to 135 s each on 16 vCPUs (AMD EPYC, Intel Xeon)."]}